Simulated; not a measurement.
{"formula": "Y3CuSe6", "space_group": "P2_1/m", "property": "orbital make-up of the electronic states", "method": {"name": "r²SCAN, with Löwdin's projections of the states", "program": "our DFT code", "known_error": "In our tests on 61 crystals, our DFT code and VASP agreed within 0.05 eV on a centre and 1 point on a share nine times in ten, but another choice of orbitals often changes a share by 10 to 60% of itself, and typically moves a centre by 0.1 eV, or by 0.3 for an early metal's d and 0.7 for a metal's p."}, "notes": ["Our DFT code projects the states on free atoms' orbitals, made orthogonal by Löwdin's method, and our own script averages over energy, so counts and shares are approximate.", "A shell's centre is the mean energy of the middle 80% of its filled states, over all its element's atoms, and its marks are the means around their 10% and 90% points. Its count includes its share of the bonds, so a formally empty shell has one too.", "Energies are from the valence-band top, and states are counted down to −12 eV, or −17 for Y 4d and Se 4p. A shell may have gaps between its marks, so its centre is a mean and needn't be a level. Weight in a distant band can pull a mark far out, and the centre too.", "The shares of the highest filled and the lowest empty state are means over any states that are degenerate with them. Those within 0.3 eV can differ, since a flatter band nearby can outweigh that state.", "The rest of the states lies in shells that aren't named, such as most elements' outer s, or in no orbital, as between the atoms. Most metals' empty p shells aren't projected on, so their neighbours' counts and shares take in part of that weight.", "The d shell of Y is wide enough to take in part of the neighbours' states, so its weight in the filled states can be too high.", "These states are calculated without spin–orbit coupling, which would split Se 4p.", "The remaining notes are on the crystal's structure and ground state.", "r²SCAN puts Cu's and Ag's filled d levels too high, so such a compound's gap is typically 0.6 to 1.1 eV too narrow, and can close."], "structure": {"cell": {"a": 7.098, "b": 16.886, "c": 7.752, "beta": 90.57}, "sites": [["Y", "2e", 0.2336, 0.25, 0.0572], ["Y", "2e", 0.7623, 0.25, 0.5566], ["Y", "4f", 0.2544, 0.0876, 0.4423], ["Y", "4f", 0.2706, 0.5919, 0.0574], ["Cu", "4f", 0.1076, 0.0294, 0.7981], ["Se", "2e", 0.1128, 0.25, 0.399], ["Se", "2e", 0.8768, 0.25, 0.9015], ["Se", "4f", 0.1055, 0.083, 0.0936], ["Se", "4f", 0.1159, 0.5815, 0.4025], ["Se", "4f", 0.4223, 0.1761, 0.7468], ["Se", "4f", 0.4322, 0, 0.7489], ["Se", "4f", 0.4327, 0.6751, 0.7492]], "relaxed_in": "r²SCAN", "starting_structure": "a guess, made by putting other elements into another crystal's structure, and relaxing or resizing it with learned potentials"}, "values": {"filled_shells": {"Y 4d": {"electrons_per_atom": 1.8, "centre_eV": null, "lower_mark_eV": null, "upper_mark_eV": -1.0}, "Cu 3d": {"electrons_per_atom": 9.7, "centre_eV": -1.92, "lower_mark_eV": -3.4, "upper_mark_eV": -0.6}, "Se 4p": {"electrons_per_atom": 4.6, "centre_eV": -2.76, "lower_mark_eV": -4.9, "upper_mark_eV": -0.8}}, "shares_within_0.3_eV_of_the_valence_band_top_percent": {"Se 4p": 61, "Cu 3d": 28, "Y 4d": 7, "the rest": 4}, "shares_within_0.3_eV_of_the_conduction_band_bottom_percent": {"Se 4p": 75, "Y 4d": 13, "Cu 3d": 1, "the rest": 11}, "shares_of_the_highest_filled_state_percent": {"Se 4p": 70, "Cu 3d": 24, "Y 4d": 4, "the rest": 3}, "shares_of_the_lowest_empty_state_percent": {"Se 4p": 74, "Y 4d": 10, "Cu 3d": 1, "the rest": 15}}, "ground_state": {"method": "r²SCAN", "program": "our DFT code", "energy_above_hull_meV_per_atom": 22, "magnetic_order": "none"}, "notes_on_the_results": {"notes": ["Part of Y 4d lies far down, among the s bands, which pull its lower mark down to −11.4 eV, and can pull its centre too, which comes out at −3.44 eV, so neither is given as a value."]}, "run_times": {"this_property": ["Our DFT code, r²SCAN single point with density of states (40 atoms, 48 k-points, 224-point k-mesh for the density of states): 7.5 min on 16 vCPUs (Intel Xeon)."]}}